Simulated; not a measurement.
{"reaction": "MoO2Cl2 + SiH2Cl2 → MoO2(SiHCl2)Cl + HCl", "what": "Silylation in the gas: the SiHCl2 of SiH2Cl2 takes the place of Cl on Mo, and that leaves with its H.", "about": "One reaction of two uncharged molecules in the gas. The first is a precursor for atomic layer or chemical vapour deposition, a fragment of one or the product of its earlier exchanges, and the other a co-reactant, etchant, by-product or radical that it may meet. Such reactions run where doses overlap, and are only analogues of those on a surface. The reaction was listed by rule, so the same pair may react faster in another way, and its molecules may never have been made. Each is taken as a monomer, though some, such as BH3 and many of Al's, dimerise. Formulas show which atoms are joined, and no multiple bonds.", "method": {"program": "PySCF 2.15.1, in Gaussian basis sets with density fitting. Elements beyond Kr have scalar-relativistic core potentials, and lighter ones no relativity.", "search": "The learned potential OrbMol-v2 searched each molecule's shapes, conformers and spins. It sought the path from random guesses with the bonds half made, and by drawing the free molecules together, and followed each saddle down on both sides. Isomers of one complex are taken to interconvert freely.", "structures": "The lowest few forms of each molecule and the lowest path's saddles were relaxed in ωB97X-D3(BJ), in def2-TZVP with def2-SVP on C and H. So were that path's intermediates, and the reactants' complex and the deepest one where the potential binds them by over 34 kJ/mol, in one whole spin. That functional also gave the harmonic vibrations (by finite differences), the dipoles, the Mayer bond orders and the Hirshfeld charges, whose free atoms are spherical, spin-restricted Hartree–Fock ones.", "energies": "Single points on those structures in def2-TZVPD, with no counterpoise correction. ωB97M-V is the main method, and each molecule has the spin that is lowest in it. Open shells are unrestricted, and so is a singlet saddle, pair's complex or molecule with a partly filled d shell, where ωB97X-D3(BJ) finds that lower. Those states were tested for stability only in that functional, from which the others start. The d⁰ molecules of Cr, Ru and Os were tested too, unless a doubt says otherwise, but are taken as open shells only where all four functionals prefer that by 8 kJ/mol or more, since exact exchange favours it. Other singlet molecules are restricted and untested. r²SCAN has no exact exchange, and usually puts barriers too low. Spin–orbit coupling is left out, but for the levels of free O, OH and halogen atoms, which are from separate first-order PBE0 runs in our DFT code.", "CCSD(T)": "On restricted Hartree–Fock orbitals with a frozen core, in def2-TZVPP, plus MP2's change on going to def2-QZVPP. It isn't extrapolated to a complete basis. Transition metals' outer s and p shells, and the d shells of Ga to Br and In to I, are correlated in these valence bases with no counterpoise correction, which overbinds their saddles and complexes (by up to 26 kJ/mol, or 39%, in a few tests in MP2).", "thermal_terms": "Ideal gases at 1 bar, of rigid rotors with unscaled harmonic vibrations, each in one conformer. The entropy of modes under about 100 cm⁻¹ is damped by Grimme's formula. All the methods share these terms.", "rates": "Transition-state theory from the free reactants over each saddle, with Eckart's tunnelling. That is in series with their meeting, as hard spheres 5 Å across, and with the products' parting, by detailed balance with such a meeting (or for a single product, with its falling apart at kT/h). They're forward rates, in the limit of high pressure, with any complex in a steady state. An error of 10 kJ/mol changes one eightfold at 300 °C. The shared entropies' error can be tenfold too, and isn't in the spread."}, "known_errors": ["Against measurements on small molecules, ωB97M-V missed three of our five marks. Its reaction enthalpies are off by 7 kJ/mol on average (8%) in 27 cases with no transition metal, which passed, and by 20 (24%) in 14 with one, which missed. Its 16 rates of abstraction are off threefold on average, which passed. Its 12 other rates are off twentyfold, and their changes between like cases by 106%, which missed. The worst are its only two of transition metals: Ti(NMe2)4 with NH3 is ten million times too slow, for no known reason, and Fe(CO)4 with H2, which changes spin, 20,000 times too fast. Its 20 activation energies are off by 7 kJ/mol (42%), which missed. In that order CCSD(T), which lacks that Ti case, is off by 6%, 16%, elevenfold, eightfold and 21%. Four more cases have no calculated rate. Nearly all the rates are of silanes and germanes, and none is of Mo, W, Ru, Rh or Ir, nor of an exchange between centres, a silylation, an addition to an oxo or a transfer of O.", "In 47 random cases with a rate, most of them small, a separate search from other random starts gave one over ten times higher in 1 (2%), by 300,000 times, and over ten times lower in 2.", "DFT refines only the potential's lowest saddle for a stage, unless that fails. "], "molecules": {"MoO2Cl2": {"spin": "singlet", "reacting_bonds": ["Mo–Cl 2.24 Å, order 1.00"], "charges_e": ["Mo +0.89"], "dipole_D": 1.02, "symmetry_number": 2}, "SiH2Cl2": {"spin": "singlet", "reacting_bonds": ["H–Si 1.47 Å, order 0.94"], "dipole_D": 1.23, "symmetry_number": 2}, "MoO2(SiHCl2)Cl": {"spin": "singlet", "reacting_bonds": ["Mo–Si 2.54 Å, order 0.89"], "charges_e": ["Mo +0.77"], "dipole_D": 0.71, "symmetry_number": 1}, "HCl": {"spin": "singlet", "reacting_bonds": ["H–Cl 1.28 Å, order 0.99"], "dipole_D": 1.26, "symmetry_number": 1}}, "reaction_enthalpy_at_298_K_kJ_mol": {"ωB97M-V": 110.7, "PW6B95-D3(BJ)": 112.3, "PBE0-D3(BJ)": 108.4, "r²SCAN-D4": 125.3, "CCSD(T)": 113.6, "range": "16.9 kJ/mol, 15% of their mean size", "signs": "agree"}, "of_which_zero_point_kJ_mol": -6.6, "reaction_entropy_at_298_K_J_mol_K": -9.6, "ωB97M-V_reaction_free_energy_at_1_bar_kJ_mol": {"100 °C": 115.2, "200 °C": 117.3, "300 °C": 119.4, "400 °C": 121.6}, "paths": [{"whole_spin": "singlet", "tries": 192, "path": "The lowest found. A lower one may exist.", "stages": [{"saddle_between": "the reactants' complex and the products' complex, by descents in DFT", "imaginary_mode_cm-1": "508i", "enthalpy_over_the_free_reactants_at_298_K_kJ_mol": {"ωB97M-V": 170.2, "PW6B95-D3(BJ)": 161.8, "PBE0-D3(BJ)": 148.3, "r²SCAN-D4": 156.4, "CCSD(T)": 165.0, "range": "21.9 kJ/mol, 14% of their mean size", "signs": "agree"}, "of_which_zero_point_kJ_mol": -6.2, "entropy_at_298_K_J_mol_K": -158.8, "parting": ["Mo–Cl 2.57 Å, order 0.53", "H–Si 1.97 Å, order 0.17"], "forming": ["Mo–Si 2.67 Å, order 0.67", "H–Cl 1.43 Å, order 0.58"], "other_bonds_between_the_two": ["Mo–H 2.02 Å, order 0.18"], "charge_on_the_first_reactants_atoms_e": -0.06, "structure_Å": "Mo 0.00 0.00 0.00; Cl -1.68 1.05 1.14; Cl -2.00 -0.98 -1.27; O 0.98 1.17 -0.68; O 0.90 -0.86 1.11; Cl 0.94 -3.57 -1.40; Si 1.31 -1.59 -1.69; H 2.69 -1.28 -1.29; H -0.61 -1.25 -1.47; Cl 1.06 -1.13 -3.66"}]}], "rates": {"°C": [100, 200, 300, 400], "log10_rate_constant_cm3_per_molecule_and_s": {"ωB97M-V": [-38.6, -33.5, -30.1, -27.8], "PW6B95-D3(BJ)": [-37.4, -32.6, -29.4, -27.1], "PBE0-D3(BJ)": [-35.5, -31.1, -28.1, -26.1], "r²SCAN-D4": [-36.7, -32.0, -28.9, -26.7], "CCSD(T)": [-37.9, -32.9, -29.7, -27.4], "range": [3.1, 2.4, 2.0, 1.7]}, "ωB97M-V_log10_chance_per_collision": [-29.0, -24.0, -20.7, -18.3], "ωB97M-V_limited_at_300_°C_by": "a saddle", "ωB97M-V_tunnelling_factor_at_the_highest_saddle": [1.2, 1.1, 1.1, 1.1]}, "doubts": ["Some of these results are doubtful; see the notes after them."], "notes_on_the_results": {"doubts": ["In ωB97X-D3(BJ) MoO2(SiHCl2)Cl has a singlet form at least 43 kJ/mol lower, in which a new Si–O bond has formed, so it may not last."]}, "run_times": ["search over shapes, conformers and spins, with the learned potential OrbMol-v2, 4 runs (2 to 8 atoms): 10 to 24 s each on 4 vCPUs (AMD EPYC, Intel Xeon).", "ωB97X-D3(BJ) relaxations and vibrations, and single points in four functionals, in PySCF, 2 runs (5 to 8 atoms): 182 to 1,074 s each on 8 vCPUs (AMD EPYC, Intel Xeon).", "ωB97X-D3(BJ) relaxations and vibrations, and single points in four functionals, in PySCF, 2 runs (2 to 5 atoms): 8 to 66 s each on 4 vCPUs (AMD EPYC).", "search for a reaction's path, with the learned potential OrbMol-v2, 2 runs (10 atoms): 202 to 277 s each on 16 vCPUs (AMD EPYC, Intel Xeon).", "ωB97X-D3(BJ) saddle search and vibrations, and single points in four functionals, in PySCF (10 atoms): 1,599 s on 16 vCPUs (AMD EPYC).", "CCSD(T) in a triple-zeta basis, and MP2 in that and a quadruple-zeta one, in PySCF, 2 runs (8 to 10 atoms): 1,363 to 2,730 s each on 16 vCPUs (AMD EPYC).", "CCSD(T) in a triple-zeta basis, and MP2 in that and a quadruple-zeta one, in PySCF (5 atoms): 304 s on 8 vCPUs (AMD EPYC).", "CCSD(T) in a triple-zeta basis, and MP2 in that and a quadruple-zeta one, in PySCF, 2 runs (2 to 5 atoms): 4 to 63 s each on 4 vCPUs (AMD EPYC)."]}